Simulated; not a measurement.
{"film": "amorphous In–Ga–Zn oxide (In:Ga:Zn = 4:1:1)", "defect": "an added N₂ molecule", "method": "Plane-wave PAW DFT in our DFT code, at the one k-point (¼, ¼, ¼) and at the film's own fixed lattice. r²SCAN found the structures, with the middle of a smooth cutoff at 330 eV in the searches and then at 540 eV. HSE06, DD-PBE0 and HISS are single points at those structures, at 510 eV. DD-PBE0 has 1/ε∞ = 0.257 of exact exchange, by the film's calculated ε∞, and HISS is a double range-separated hybrid. An even number of electrons was relaxed without spin, and then tested for a lower magnetic state in r²SCAN, but not in the hybrids. \"HSE06, relaxed\" is no single point, but has each structure converged again in HSE06. At each charge DFT relaxed starting structures about the site. Where a first round of those gave a form of the wanted sort, with an even number of electrons, a learned potential proposed more. The lowest form of that sort was taken, which needn't be the lowest in the cell. Where hops were searched, it then settled, step by step, into any lower minimum that it reaches with its charge kept, either over less than 0.2 eV or, if that minimum is no hop away, by a way no higher than its lowest hop. The film wasn't annealed about it. Only whole, neutral N₂ was searched. The first starts lay within about 3.5 Å of the chosen O, and were followed wherever they relaxed to. No dispersion correction was added, which would lower a molecule's energy in the film. Its turning and rattling are treated as harmonic vibrations, which is crude in a wide void. A formation energy counts from the free molecule at rest. A site that has no such form, as one that traps nothing, has no value. Two sites that lead to one form count once. Each quantity is over the sites that have it in all the methods shown, if there are at least four, and a method that lacks over a fifth of its sites isn't shown. Any groups are by the metals about the defect's anion, or for a level or a filling about the O that was taken out.", "film's_making": "The film is modelled by 7 cubic, periodic and stoichiometric cells of 174 atoms, with no surface and no hydrogen of their own. A learned potential cooled each from a melt, at 10 K/ps from 1,900 to 700 K, at no pressure. 1 more of this film's cells was dropped for beginning to crystallise. r²SCAN relaxed the cells to zero pressure, though a cube keeps a shear stress of about 1 GPa, and aged them: it put a vacancy (neutral, and +2) or a proton at each O, or a hydride beside each metal atom, relaxed, undid that and relaxed again, and kept any form that was over 0.04 eV lower with no O–O or metal–metal bond. A wider search can still find lower ones. A sputtered or ALD film isn't made so, and its structure may differ.", "known_errors": {"levels": "At 30 sites of ten such defects in three compositions, r²SCAN's search was repeated with up to twice the starts and other random shakes. Of their 55 forms, 51 kept their energy within 0.05 eV. The other four differed by 0.3 to 0.5 eV (20 to 35% of r²SCAN's mean gap), two each way, so a search can miss a lower form. In cells four times as large, relaxed again in r²SCAN at the lower cutoff and with no new search, 55 formation energies moved by 0.13 eV, and 39 levels by 0.12 (root mean squares; both about 9% of that gap). Those of charged added O, of two holes and of two trapped electrons moved by up to 0.5. At the same structures, 16 r²SCAN levels differed in VASP by 0.04 eV, and 47 formation energies by 0.08 (root mean squares; 3 and 6% of that gap)."}, "lab_check": {"levels": "No energy or level of this defect in an amorphous film was compared with a measurement, so those and their trends with composition are unchecked."}, "density_g/cm³": 6.37, "sites": "7 in 7 cells, each an O that was chosen beside its cell's widest void", "of_which_are_in_a_lower_form_of_their_cell,_to_which_the_defect_led,_and_needn't_be_typical": 1, "of_which_had_their_hops_searched,_and_so_could_settle_lower": 7, "mean_gap_eV": {"r²SCAN": 1.19, "HSE06": 2.22, "DD-PBE0": 2.97, "HISS": 3.12, "HSE06, relaxed": 2.29}, "the formation energy at charge 0, in eV": {"sites": 7, "mean": {"r²SCAN": 1.0, "HSE06": 1.34, "DD-PBE0": 1.32, "HISS": 1.14, "HSE06, relaxed": 1.34}, "standard_deviation": {"r²SCAN": 0.32, "HSE06": 0.34, "DD-PBE0": 0.33, "HISS": 0.34, "HSE06, relaxed": 0.33}, "least": {"r²SCAN": 0.46, "HSE06": 0.83, "DD-PBE0": 0.81, "HISS": 0.72, "HSE06, relaxed": 0.82}, "most": {"r²SCAN": 1.38, "HSE06": 1.85, "DD-PBE0": 1.81, "HISS": 1.7, "HSE06, relaxed": 1.85}}}